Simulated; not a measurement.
{"material": "P-3m1 Nd₂O₂S(0001) on I4/mmm Ca₄As₂O(101)", "family": "junctions of semiconductors and insulators", "design": {"substrate": "Ca4As2O", "film": "Nd2O2S", "fit": 1}, "method": "One abrupt interface between two stoichiometric slabs in vacuum, at 0 K, with the film strained to the substrate. Indices are on the axes of each space group's standard setting. Each crystal was relaxed beforehand in r²SCAN+rVV10 in VASP. The learned potential PET-MAD ranked its faces and endings, and with D3 chose the arrangement, and but for magnetic metals and some other magnets set the film's thinning and inner displacements and each slab's far face, which DFT holds as they are. r²SCAN+rVV10 in our DFT code (PAW, 480 eV, dipole correction) relaxed up to 6 Å on each side of the interface, and the same atoms of each slab alone, for up to three pairs of endings. The values are those of the pair with the highest work of separation less the cost of its two cuts, which is the potential's less what the bare slabs gain in DFT. Band edges are those of the unstrained bulk crystals in HSE06, plus any spin–orbit shift from r²SCAN in VASP, lined up by the atoms' potentials in each slab's middle, and followed to the interface along any field there.", "check_against_measurements": {"summary": "The valence offsets were compared with published measurements on 103 pairs, whatever face was measured, and the conduction offsets on 40, many of them derived from measured gaps. They were 0.91 and 0.93 eV off (root mean square). Half of the valence offsets were within 0.38 eV, but 19 missed by over 1 eV, and the worst by 3.9 eV. Sorted afterwards, those with a face that is said to be made neutral by a partly filled plane, or with a warning of a field, did no better than predicting no change, and those with a gap of over 6 eV were about 1.2 eV off. The work and the dipole are unchecked. About a fifth of the library was added after this comparison: most of its magnets, ordered alloys and semimetals, every crystal of over 24 atoms, and those with Pr, Nd or a noble gas.", "properties": {"valence offset": {"bar": "missed, with a mean error in a change of 0.92 eV, against a bar of 0.35 and 1.76 for predicting no change", "least_change_taken_as_resolved": "0.95 eV"}, "conduction offset": {"bar": "missed, with a mean error in a change of 0.70 eV, against a bar of 0.35 and 1.42 for predicting no change", "least_change_taken_as_resolved": "0.95 eV"}}}, "known_limit": "Our DFT code often warns that a k-mesh, which is shifted off Γ, lacks the crystal's symmetry. For 107 bulk crystals with that warning, the HSE06 gaps were within 0.1 eV of VASP's. Its effect on the slabs is untested.", "warnings": ["The 4f electrons of Nd are held in the core, as for a trivalent atom, by pslibrary's PAW files with an added f projector that was set by agreement with VASP.", "In real Nd₂O₂S, 4f levels can lie inside this gap, which may then be narrower by half an eV or more, and neither code has them.", "Nothing tests how far the two crystals would react in time, or whether this interface could be grown. Other faces, endings or oxygen contents can give very different values."], "caution": "Some of these results are doubtful; see the notes after them.", "substrate": {"formula": "Ca4As2O", "space_group": "I4/mmm", "lattice_lengths_A": [4.53, 4.53, 15.358], "face": "(101)", "cells_in_the_ending": 1, "outer_planes_before_relaxing": "Ca, As at 0.8 Å, Ca at 1.4 Å, As at 2.0 Å", "on_the_relaxed_bare_face": "each element's outermost atom lies at a depth of 0.0 Å for Ca, 0.5 Å for As and 3.0 Å for O", "hse06_gap_eV": 1.86, "r2scan_rvv10_gap_without_spin_orbit_coupling_eV": 1.55, "spin_orbit_coupling_included": true, "bare_ionisation_energy_eV": 3.29, "bare_electron_affinity_eV": 1.43}, "film": {"formula": "Nd2O2S", "space_group": "P-3m1", "lattice_lengths_A": [3.958, 3.958, 6.808], "face": "(0001)", "cells_in_the_ending": 1, "outer_planes_before_relaxing": "O, Nd at 0.6 Å, S at 2.5 Å", "on_the_relaxed_bare_face": "each element's outermost atom lies at a depth of 0.0 Å for O, 0.6 Å for Nd and 2.5 Å for S", "note": "The lattice lengths are the unstrained crystal's, and the bare levels the strained film's.", "hse06_gap_eV": 3.89, "r2scan_rvv10_gap_without_spin_orbit_coupling_eV": 3.18, "spin_orbit_coupling_included": true, "bare_ionisation_energy_eV": 5.62, "bare_electron_affinity_eV": 1.73}, "fit": "8 cells of Nd₂O₂S(0001) on 3 of Ca₄As₂O(101), with [14-50] along [1-3-1], in 108.8 Å² and 246 atoms; the film is strained by +1.1% and −0.9% in the plane and +0.0% along its normal", "values": {"valence_offset_eV": -1.9, "conduction_offset_eV": 0.13, "work_of_separation_J_per_m2": 0.91, "shortest_distance_across_A": 2.16, "interface_dipole_eV": 0.43, "alignment": "between types I and II, as the two conduction edges are nearly level"}, "standard_errors": {}, "definitions": {"valence_offset_eV": "The film's valence edge less the substrate's.", "conduction_offset_eV": "The film's conduction edge less the substrate's.", "work_of_separation_J_per_m2": "The energy to part the interface into two relaxed slabs, with the film still strained.", "shortest_distance_across_A": "The shortest distance between an atom of the substrate and one of the film.", "interface_dipole_eV": "How far joining raises the film's levels against the substrate's, from where a common vacuum level puts them."}, "search": ["the learned potential PET-MAD, with D3's dispersion, relaxed 32 placings of 2 pairs of endings, and has a work of separation of 0.90 J/m² for this one", "Ca₄As₂O ends, before relaxing and in one cell of its face, in Ca, As at 0.8 Å, Ca at 1.4 Å, As at 2.0 Å", "Nd₂O₂S ends, before relaxing and in one cell of its face, in O, Nd at 0.6 Å, S at 2.5 Å", "the potential has no spin, and was given La in place of Nd"], "other_endings": ["in the same DFT with Ca₄As₂O ending in CaO, Ca at 0.7 Å, As at 1.6 Å, Ca at 2.2 Å, which ranks 0.28 J/m² behind: valence offset −1.95 eV, conduction offset +0.09 eV, dipole +0.94 eV and work of separation 0.63 J/m², with a bare ionisation energy of 2.73 eV for Ca₄As₂O and O–Ca nearest across (its joined cell's furthest atom, of O, moved 0.85 Å; less sure, for a field in a slab)"], "bonding": "shortest distance across 2.16 Å (O–Ca, the film's atom first); contacts within 1.17 times their covalent radii and 0.7 Å of both atoms' shortest: O–Ca 6.4 per nm² at 2.16–2.68 Å, Nd–As 3.7 per nm² at 3.06–3.35 Å", "structure": {"cell_A": [[-6.796, -8.006, 0.0], [6.796, -8.006, 0.0], [0.0, 0.0, 60.48]], "symbols": "Ca O Ca As Ca As Ca Ca O Ca As Ca As Ca Ca O Ca As Ca As Ca Ca O Ca As Ca As Ca Ca O Ca As Ca As Ca Ca O Ca As Ca As Ca Ca O Ca As Ca As Ca Ca O Ca As Ca As Ca Ca O Ca As Ca As Ca Ca O Ca As Ca As Ca Ca O Ca As Ca As Ca Ca O Ca As Ca As Ca Ca O Ca As Ca As Ca Ca O Ca As Ca As Ca Ca O Ca As Ca As Ca Ca O Ca As Ca As Ca Ca O Ca As Ca As Ca Ca O Ca As Ca As Ca O Nd S Nd O O Nd S Nd O O Nd S Nd O O Nd S Nd O O Nd S Nd O O Nd S Nd O O Nd S Nd O O Nd S Nd O O Nd S Nd O O Nd S Nd O O Nd S Nd O O Nd S Nd O O Nd S Nd O O Nd S Nd O O Nd S Nd O O Nd S Nd O O Nd S Nd O O Nd S Nd O O Nd S Nd O O Nd S Nd O O Nd S Nd O O Nd S Nd O O Nd S Nd O O Nd S Nd O", "substrate_atoms": 126, "positions_from_the_learned_potential_A": [[-0.01, -0.42, 7.36], [4.52, -7.86, 7.48], [-0.01, -5.88, 8.55], [-0.0, -2.97, 9.03], [4.53, -9.11, 9.44], [-2.27, -6.94, 10.16], [-2.26, -4.06, 11.01], [-0.0, -1.56, 11.71], [4.53, -9.55, 11.71], [0.0, -7.08, 12.44], [0.0, -4.25, 13.27], [4.53, -10.24, 13.87], [-0.0, -0.22, 14.46], [-2.27, -5.4, 15.3], [0.0, -2.88, 16.04], [-2.27, -2.88, 16.04], [4.53, -8.36, 16.78], [0.0, -5.54, 17.62], [-2.27, -3.52, 18.21], [-0.0, -1.5, 18.81], [-2.27, -6.69, 19.64], [0.0, -4.16, 20.38], [-2.27, -4.16, 20.38], [4.53, -9.64, 21.13], [0.0, -6.82, 21.96], [-2.27, -4.8, 22.56], [-0.0, -2.79, 23.15], [-2.27, -7.97, 23.99], [0.0, -5.44, 24.73], [-2.27, -5.44, 24.73], [-2.27, -2.92, 25.47], [4.53, -8.1, 26.31], [-2.27, -6.08, 26.9], [-0.0, -4.04, 27.53], [-0.0, -1.15, 28.26], [-0.02, -6.7, 29.23], [-2.27, -6.63, 29.13], [-2.46, -4.23, 29.53], [4.54, -9.33, 30.42], [-2.41, -6.98, 31.65], [0.11, -5.46, 31.97], [-0.11, -2.72, 31.58], [-2.27, -8.43, 7.36], [-4.54, -7.86, 7.48], [4.52, -5.88, 8.55], [-2.27, -10.97, 9.03], [-4.53, -9.11, 9.44], [2.26, -6.94, 10.16], [2.27, -4.06, 11.01], [-2.27, -9.57, 11.71], [-4.53, -9.55, 11.71], [4.53, -7.08, 12.44], [-2.27, -12.26, 13.27], [-4.53, -10.24, 13.87], [-2.27, -8.23, 14.46], [2.27, -5.4, 15.3], [-2.27, -10.89, 16.04], [2.27, -2.88, 16.04], [-4.53, -8.36, 16.78], [4.53, -5.54, 17.62], [2.27, -3.52, 18.21], [-2.27, -9.51, 18.81], [2.27, -6.69, 19.64], [-2.27, -12.17, 20.38], [2.27, -4.16, 20.38], [-4.53, -9.64, 21.13], [4.53, -6.82, 21.96], [2.27, -4.8, 22.56], [-2.27, -10.79, 23.15], [2.27, -7.97, 23.99], [4.53, -5.44, 24.73], [2.27, -5.44, 24.73], [2.27, -2.92, 25.47], [-4.53, -8.1, 26.31], [2.27, -6.08, 26.9], [-2.26, -12.04, 27.47], [-2.2, -9.18, 28.37], [4.56, -6.71, 29.1], [2.28, -6.65, 29.1], [2.35, -4.29, 29.69], [-4.54, -9.37, 30.56], [2.38, -7.3, 31.37], [-2.24, -13.35, 31.83], [-2.27, -10.5, 31.9], [2.26, -8.43, 7.36], [-0.01, -7.86, 7.48], [-4.54, -5.88, 8.55], [2.26, -10.97, 9.03], [-0.0, -9.11, 9.44], [-0.0, -14.94, 10.16], [0.0, -12.07, 11.01], [2.26, -9.57, 11.71], [-0.0, -9.55, 11.71], [-4.53, -7.08, 12.44], [2.27, -12.26, 13.27], [0.0, -10.24, 13.87], [2.27, -8.23, 14.46], [0.0, -13.41, 15.3], [2.27, -10.89, 16.04], [0.0, -10.89, 16.04], [0.0, -8.36, 16.78], [-4.53, -5.54, 17.62], [0.0, -11.53, 18.21], [2.27, -9.51, 18.81], [0.0, -14.69, 19.64], [2.27, -12.17, 20.38], [0.0, -12.17, 20.38], [0.0, -9.64, 21.13], [-4.53, -6.82, 21.96], [0.0, -12.81, 22.56], [2.27, -10.79, 23.15], [0.0, -15.97, 23.99], [-4.53, -5.44, 24.73], [0.0, -13.45, 24.73], [0.0, -10.92, 25.47], [0.0, -8.1, 26.31], [0.0, -14.09, 26.9], [2.25, -12.04, 27.39], [2.21, -9.17, 28.28], [-4.53, -6.78, 29.07], [0.01, -14.75, 29.08], [0.04, -12.23, 29.69], [0.04, -9.36, 30.53], [0.09, -15.28, 31.45], [2.2, -13.16, 31.48], [2.43, -10.41, 32.03], [1.37, -14.29, 53.12], [-3.16, -6.28, 52.53], [-4.29, -8.28, 50.54], [1.37, -14.29, 48.56], [-3.14, -6.28, 47.89], [1.37, -14.28, 46.13], [-3.14, -6.28, 45.51], [-4.28, -8.28, 43.6], [1.38, -14.28, 41.69], [-3.14, -6.28, 41.08], [1.37, -14.28, 39.32], [-3.14, -6.27, 38.67], [-4.38, -8.22, 36.69], [1.49, -14.06, 34.5], [-2.94, -6.51, 33.95], [-2.03, -12.29, 53.12], [0.24, -12.29, 52.53], [-0.89, -14.28, 50.54], [-2.02, -12.28, 48.56], [0.26, -12.28, 47.89], [-2.03, -12.28, 46.13], [0.25, -12.28, 45.51], [-0.88, -14.28, 43.6], [-2.02, -12.28, 41.69], [0.26, -12.28, 41.08], [-2.03, -12.28, 39.32], [0.27, -12.31, 38.67], [-0.91, -14.34, 36.55], [-1.9, -12.26, 34.8], [0.27, -12.06, 34.29], [-2.03, -4.28, 53.12], [0.24, -4.28, 52.53], [-0.89, -6.28, 50.54], [-2.02, -4.28, 48.56], [0.26, -4.27, 47.89], [-2.03, -4.28, 46.13], [0.25, -4.28, 45.51], [-0.88, -6.28, 43.6], [-2.02, -4.27, 41.69], [0.26, -4.27, 41.08], [-2.03, -4.28, 39.32], [0.25, -4.26, 38.64], [-0.8, -6.19, 36.67], [-1.92, -4.35, 34.51], [-0.54, -2.58, 33.7], [1.37, -10.29, 53.12], [3.64, -10.29, 52.53], [2.51, -12.28, 50.54], [1.37, -10.28, 48.56], [3.66, -10.28, 47.89], [1.37, -10.28, 46.13], [3.65, -10.28, 45.51], [2.52, -12.28, 43.6], [1.38, -10.28, 41.69], [3.66, -10.28, 41.08], [1.37, -10.28, 39.32], [3.67, -10.29, 38.66], [2.6, -12.33, 36.7], [1.38, -10.21, 35.04], [3.46, -10.67, 34.03], [-2.03, -8.29, 53.12], [0.24, -8.29, 52.53], [-0.89, -10.28, 50.54], [-2.02, -8.28, 48.56], [0.26, -8.28, 47.89], [-2.03, -8.28, 46.13], [0.25, -8.28, 45.51], [-0.88, -10.28, 43.6], [-2.02, -8.28, 41.69], [0.26, -8.28, 41.08], [-2.03, -8.28, 39.32], [0.27, -8.27, 38.69], [-0.92, -10.34, 36.84], [-2.03, -8.28, 35.07], [0.08, -8.41, 34.4], [4.76, -8.29, 53.12], [-6.55, -8.29, 52.53], [-0.89, -2.27, 50.54], [4.77, -8.28, 48.56], [-6.53, -8.28, 47.89], [4.77, -8.28, 46.13], [-6.54, -8.28, 45.51], [-0.88, -2.27, 43.6], [4.78, -8.28, 41.69], [-6.53, -8.28, 41.08], [4.77, -8.28, 39.32], [0.23, -0.27, 38.65], [-0.85, -2.27, 36.67], [4.82, -8.66, 34.27], [-6.42, -7.94, 33.71], [1.37, -6.28, 53.12], [3.64, -6.28, 52.53], [2.51, -8.28, 50.54], [1.37, -6.28, 48.56], [3.66, -6.28, 47.89], [1.37, -6.28, 46.13], [3.65, -6.28, 45.51], [2.52, -8.28, 43.6], [1.38, -6.28, 41.69], [3.66, -6.28, 41.08], [1.37, -6.28, 39.32], [3.66, -6.27, 38.65], [2.61, -8.25, 36.73], [1.4, -6.62, 34.6], [2.69, -8.11, 33.45], [1.37, -2.28, 53.12], [-3.16, -10.29, 52.53], [2.51, -4.28, 50.54], [1.37, -2.28, 48.56], [-3.14, -10.28, 47.89], [1.37, -2.27, 46.13], [-3.14, -10.28, 45.51], [2.52, -4.28, 43.6], [1.38, -2.27, 41.69], [-3.14, -10.28, 41.08], [1.37, -2.27, 39.32], [-3.17, -10.29, 38.69], [2.44, -4.3, 36.45], [1.44, -1.99, 34.63], [-2.96, -10.22, 34.02]], "relaxed_positions_A": [[-0.01, -0.42, 7.36], [4.52, -7.86, 7.48], [-0.01, -5.88, 8.55], [-0.0, -2.97, 9.03], [4.53, -9.11, 9.44], [-2.27, -6.94, 10.16], [-2.26, -4.06, 11.01], [-0.0, -1.56, 11.71], [4.53, -9.55, 11.71], [0.0, -7.08, 12.44], [0.0, -4.25, 13.27], [4.53, -10.24, 13.87], [0.0, -0.22, 14.46], [-2.27, -5.4, 15.3], [0.0, -2.88, 16.04], [-2.27, -2.88, 16.04], [4.53, -8.36, 16.78], [0.0, -5.54, 17.62], [-2.27, -3.52, 18.21], [0.0, -1.5, 18.81], [-2.27, -6.69, 19.64], [0.0, -4.16, 20.38], [-2.27, -4.16, 20.38], [4.53, -9.64, 21.13], [0.0, -6.82, 21.96], [-2.27, -4.8, 22.56], [0.0, -2.79, 23.15], [-2.27, -7.97, 23.99], [0.0, -5.44, 24.73], [-2.27, -5.44, 24.73], [-2.27, -2.92, 25.47], [4.53, -8.1, 26.31], [-2.27, -6.08, 26.9], [-0.01, -4.05, 27.54], [-0.01, -1.16, 28.26], [-0.03, -6.68, 29.27], [-2.28, -6.59, 29.16], [-2.5, -4.22, 29.51], [4.54, -9.34, 30.44], [-2.45, -6.94, 31.7], [0.1, -5.5, 32.1], [-0.11, -2.77, 31.6], [-2.27, -8.43, 7.36], [-4.54, -7.86, 7.48], [4.52, -5.88, 8.55], [-2.27, -10.97, 9.03], [-4.53, -9.11, 9.44], [2.26, -6.94, 10.16], [2.27, -4.06, 11.01], [-2.27, -9.57, 11.71], [-4.53, -9.55, 11.71], [4.53, -7.08, 12.44], [-2.27, -12.26, 13.27], [-4.53, -10.24, 13.87], [-2.27, -8.23, 14.46], [2.27, -5.4, 15.3], [-2.27, -10.89, 16.04], [2.27, -2.88, 16.04], [-4.53, -8.36, 16.78], [4.53, -5.54, 17.62], [2.27, -3.52, 18.21], [-2.27, -9.51, 18.81], [2.27, -6.69, 19.64], [-2.27, -12.17, 20.38], [2.27, -4.16, 20.38], [-4.53, -9.64, 21.13], [4.53, -6.82, 21.96], [2.27, -4.8, 22.56], [-2.27, -10.79, 23.15], [2.27, -7.97, 23.99], [4.53, -5.44, 24.73], [2.27, -5.44, 24.73], [2.27, -2.92, 25.47], [-4.53, -8.1, 26.31], [2.27, -6.08, 26.9], [-2.26, -12.06, 27.48], [-2.19, -9.19, 28.36], [4.56, -6.72, 29.12], [2.27, -6.61, 29.14], [2.37, -4.27, 29.66], [-4.55, -9.38, 30.56], [2.4, -7.3, 31.41], [-2.23, -13.34, 31.91], [-2.28, -10.47, 31.91], [2.26, -8.43, 7.36], [-0.01, -7.86, 7.48], [-4.54, -5.88, 8.55], [2.26, -10.97, 9.03], [-0.0, -9.11, 9.44], [-0.0, -14.94, 10.16], [0.0, -12.07, 11.01], [2.26, -9.57, 11.71], [-0.0, -9.55, 11.71], [-4.53, -7.08, 12.44], [2.27, -12.26, 13.27], [0.0, -10.24, 13.87], [2.27, -8.23, 14.46], [0.0, -13.41, 15.3], [2.27, -10.89, 16.04], [0.0, -10.89, 16.04], [0.0, -8.36, 16.78], [-4.53, -5.54, 17.62], [0.0, -11.53, 18.21], [2.27, -9.51, 18.81], [0.0, -14.69, 19.64], [2.27, -12.17, 20.38], [0.0, -12.17, 20.38], [0.0, -9.64, 21.13], [-4.53, -6.82, 21.96], [0.0, -12.81, 22.56], [2.27, -10.79, 23.15], [0.0, -15.97, 23.99], [-4.53, -5.44, 24.73], [0.0, -13.45, 24.73], [0.0, -10.92, 25.47], [0.0, -8.1, 26.31], [0.0, -14.09, 26.9], [2.24, -12.04, 27.39], [2.19, -9.18, 28.29], [-4.54, -6.8, 29.08], [0.0, -14.74, 29.09], [0.04, -12.23, 29.7], [0.03, -9.36, 30.5], [0.08, -15.31, 31.49], [2.15, -13.17, 31.5], [2.42, -10.43, 32.06], [1.38, -14.29, 52.96], [-3.14, -6.28, 52.36], [-4.28, -8.28, 50.37], [1.39, -14.28, 48.4], [-3.12, -6.27, 47.72], [1.38, -14.28, 45.97], [-3.13, -6.28, 45.35], [-4.27, -8.28, 43.44], [1.39, -14.28, 41.53], [-3.12, -6.27, 40.92], [1.38, -14.28, 39.16], [-3.13, -6.26, 38.56], [-4.35, -8.22, 36.66], [1.5, -14.03, 34.45], [-2.96, -6.48, 33.99], [-2.02, -12.29, 52.96], [0.25, -12.29, 52.36], [-0.88, -14.28, 50.37], [-2.01, -12.28, 48.4], [0.27, -12.28, 47.72], [-2.01, -12.28, 45.97], [0.27, -12.28, 45.35], [-0.87, -14.28, 43.44], [-2.0, -12.28, 41.53], [0.27, -12.28, 40.92], [-2.01, -12.28, 39.16], [0.28, -12.3, 38.55], [-0.92, -14.33, 36.48], [-1.86, -12.21, 34.77], [0.31, -12.02, 34.27], [-2.02, -4.28, 52.96], [0.25, -4.28, 52.36], [-0.88, -6.28, 50.37], [-2.01, -4.28, 48.4], [0.27, -4.27, 47.72], [-2.01, -4.27, 45.97], [0.27, -4.28, 45.35], [-0.87, -6.28, 43.44], [-2.0, -4.27, 41.53], [0.27, -4.27, 40.92], [-2.01, -4.27, 39.16], [0.27, -4.26, 38.52], [-0.81, -6.21, 36.63], [-1.89, -4.34, 34.53], [-0.55, -2.57, 33.7], [1.38, -10.28, 52.96], [3.65, -10.29, 52.36], [2.52, -12.28, 50.37], [1.39, -10.28, 48.4], [3.67, -10.28, 47.72], [1.38, -10.28, 45.97], [3.66, -10.28, 45.35], [2.53, -12.28, 43.44], [1.39, -10.28, 41.53], [3.67, -10.28, 40.92], [1.38, -10.28, 39.16], [3.68, -10.29, 38.55], [2.6, -12.33, 36.67], [1.41, -10.21, 35.05], [3.46, -10.7, 34.05], [-2.02, -8.28, 52.96], [0.25, -8.28, 52.36], [-0.88, -10.28, 50.37], [-2.01, -8.28, 48.4], [0.27, -8.28, 47.72], [-2.01, -8.28, 45.97], [0.27, -8.28, 45.35], [-0.87, -10.28, 43.44], [-2.0, -8.28, 41.53], [0.27, -8.28, 40.92], [-2.01, -8.28, 39.16], [0.28, -8.27, 38.57], [-0.91, -10.32, 36.79], [-2.02, -8.27, 35.04], [0.08, -8.46, 34.4], [4.78, -8.28, 52.96], [-6.54, -8.28, 52.36], [-0.88, -2.27, 50.37], [4.78, -8.28, 48.4], [-6.52, -8.28, 47.72], [4.78, -8.28, 45.97], [-6.53, -8.28, 45.35], [-0.87, -2.27, 43.44], [4.79, -8.28, 41.53], [-6.52, -8.28, 40.92], [4.78, -8.28, 39.16], [0.24, -0.27, 38.53], [-0.84, -2.27, 36.63], [4.84, -8.73, 34.31], [-6.39, -7.95, 33.75], [1.38, -6.28, 52.96], [3.65, -6.28, 52.36], [2.52, -8.28, 50.37], [1.39, -6.28, 48.4], [3.67, -6.27, 47.72], [1.38, -6.28, 45.97], [3.66, -6.28, 45.35], [2.53, -8.28, 43.44], [1.39, -6.27, 41.53], [3.67, -6.27, 40.92], [1.38, -6.28, 39.16], [3.67, -6.27, 38.52], [2.63, -8.26, 36.71], [1.41, -6.68, 34.6], [2.71, -8.17, 33.47], [1.38, -2.28, 52.96], [-3.14, -10.29, 52.36], [2.52, -4.27, 50.37], [1.39, -2.27, 48.4], [-3.12, -10.28, 47.72], [1.38, -2.27, 45.97], [-3.13, -10.28, 45.35], [2.53, -4.27, 43.44], [1.39, -2.27, 41.53], [-3.12, -10.28, 40.92], [1.38, -2.27, 39.16], [-3.15, -10.28, 38.57], [2.45, -4.3, 36.4], [1.45, -1.94, 34.62], [-2.98, -10.17, 34.03]], "largest_force_eV_per_A": 0.03}, "notes_on_the_results": {"warnings": ["The slab of Nd₂O₂S carries a field, by which its levels are put 0.13 eV higher at the interface than in its middle. The values are less sure for that.", "The joined cell has rearranged, moving an atom of O in Nd₂O₂S by 2.2 Å, and another search could end elsewhere."]}, "run_times": ["structure search with the learned potential PET-MAD and D3 (246 atoms): 450 s on 16 vCPUs (AMD EPYC).", "r²SCAN+rVV10 potentials and edges of a bulk crystal in our DFT code, 2 runs (5 to 7 atoms): 5 to 6 s each on 16 vCPUs (AMD EPYC).", "HSE06 band edges of a bulk crystal in our DFT code (7 atoms): 9 s on 16 vCPUs (AMD EPYC).", "HSE06 band edges of a bulk crystal in our DFT code (5 atoms): 36 s on 16 vCPUs (AMD EPYC).", "r²SCAN+rVV10 relaxation of a slab in our DFT code, 5 runs (120 to 246 atoms): 137 to 2,763 s each on 16 vCPUs (AMD EPYC, Intel Xeon).", "r²SCAN+rVV10 single point of a slab in our DFT code, 5 runs (120 to 246 atoms): 93 to 651 s each on 16 vCPUs (AMD EPYC, Intel Xeon)."]}